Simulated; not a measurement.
{"series": "On a body-centred cubic metal's (110) face with an adatom, a metal atom takes 2 CO", "what_changes": "the metal", "about": "These values are gathered from the members' own records, and the series may have further members that aren't given here. A pair of members is compared in the methods that have both. The methods disagree on it if two put it in opposite orders, each by more than any stated margin, and it's otherwise too close to tell if one is within that margin. Signs are counted likewise. A percentage is null where the mean size is within the margin. Agreement between methods doesn't show that they're right.", "quantities": [{"quantity": "the energy to take up the last ligand, in eV", "methods_and_checks": ["A model of a step in thermal atomic layer etching. Materials and reagents are varied systematically, so this pair needn't be a known or workable etch. Each value is the energy of its equation's right side less the left, so a large positive one is a very unfavourable step. What isn't in square brackets is a gas. Each gas is the one written molecule, though some would condense or form dimers, as those of Al and Ga do strongly. Plane-wave PAW DFT, with no zero-point terms. Learned potentials proposed the structures, r²SCAN+rVV10 converged them, and any other method is a single point on those. RPBE has no dispersion term, so can put a state that dispersion binds, as it does a large adsorbed molecule, far too high. This sort of step hasn't been checked against measurements on surfaces."], "members": [{"member": "Mo", "note": "[Mo with 1 CO] + CO → [Mo with 2 CO]. No carbonyl was checked against measurements, and these methods may all bind CO far too strongly. The hybrids bind two CO to gaseous CoCl₂, NiCl₂ and CuCl 24 to 59% more weakly than r²SCAN+rVV10 does. The surface has reduced one CO or more, by their Bader charges. With 1 CO, a CO is bound side-on, by its O too. With 2 CO, a ligand lies over 0.3 Å nearer to a terrace atom than to the adatom, but still has a bond to both. With 2 CO, a CO is bound side-on, by its O too.", "r²SCAN+rVV10": -3.09, "rev-vdW-DF2": -2.84, "RPBE": -2.09}, {"member": "W", "note": "[W with 1 CO] + CO → [W with 2 CO]. No carbonyl was checked against measurements, and these methods may all bind CO far too strongly. The hybrids bind two CO to gaseous CoCl₂, NiCl₂ and CuCl 24 to 59% more weakly than r²SCAN+rVV10 does. The surface has reduced one CO or more, by their Bader charges. With 1 CO, a CO is bound side-on, by its O too. With 2 CO, a ligand lies over 0.3 Å nearer to a terrace atom than to the adatom, but still has a bond to both. With 2 CO, a CO is bound side-on, by its O too. By a learned potential, the surface with 1 CO on its W atom is metastable by about 1.5 eV.", "r²SCAN+rVV10": -3.21, "rev-vdW-DF2": -2.99, "RPBE": -2.28}], "agreement": {"margin": 0.03, "all methods but RPBE": {"on_each_member's_sign": {"agree": 2, "disagree": 0}, "on_each_pair's_order": {"agree": 1, "disagree": 0}}, "all methods": {"on_each_member's_sign": {"agree": 2, "disagree": 0}, "on_each_pair's_order": {"agree": 1, "disagree": 0}}, "rev-vdW-DF2 against r²SCAN+rVV10": {"on_each_member's_sign": {"agree": 2, "disagree": 0}, "on_each_pair's_order": {"agree": 1, "disagree": 0}, "mean_difference": 0.235, "mean_absolute_difference_as_percent_of_the_mean_size": 7.5, "mean_absolute_difference_in_changes_between_members_as_percent_of_their_mean_size": 25.0}, "RPBE against r²SCAN+rVV10": {"on_each_member's_sign": {"agree": 2, "disagree": 0}, "on_each_pair's_order": {"agree": 1, "disagree": 0}, "mean_difference": 0.965, "mean_absolute_difference_as_percent_of_the_mean_size": 30.6, "mean_absolute_difference_in_changes_between_members_as_percent_of_their_mean_size": 58.3}}}, {"quantity": "the energy for the atom to leave with its ligands, in eV", "methods_and_checks": ["A model of a step in thermal atomic layer etching. Materials and reagents are varied systematically, so this pair needn't be a known or workable etch. Each value is the energy of its equation's right side less the left, so a large positive one is a very unfavourable step. What isn't in square brackets is a gas. Each gas is the one written molecule, though some would condense or form dimers, as those of Al and Ga do strongly. Plane-wave PAW DFT, with no zero-point terms. Learned potentials proposed the structures, r²SCAN+rVV10 converged them, and any other method is a single point on those. RPBE has no dispersion term, so can put a state that dispersion binds, as it does a large adsorbed molecule, far too high. This sort of step hasn't been checked against measurements on surfaces."], "members": [{"member": "Mo", "note": "[Mo with 2 CO] → [flat surface] + Mo(CO)₂. No carbonyl was checked against measurements, and these methods may all bind CO far too strongly. The hybrids bind two CO to gaseous CoCl₂, NiCl₂ and CuCl 24 to 59% more weakly than r²SCAN+rVV10 does. With 2 CO, a ligand lies over 0.3 Å nearer to a terrace atom than to the adatom, but still has a bond to both. The surface has reduced one CO or more, by their Bader charges. With 2 CO, a CO is bound side-on, by its O too.", "r²SCAN+rVV10": 7.72, "rev-vdW-DF2": 7.4, "RPBE": 5.62}, {"member": "W", "note": "[W with 2 CO] → [flat surface] + W(CO)₂. No carbonyl was checked against measurements, and these methods may all bind CO far too strongly. The hybrids bind two CO to gaseous CoCl₂, NiCl₂ and CuCl 24 to 59% more weakly than r²SCAN+rVV10 does. With 2 CO, a ligand lies over 0.3 Å nearer to a terrace atom than to the adatom, but still has a bond to both. The surface has reduced one CO or more, by their Bader charges. With 2 CO, a CO is bound side-on, by its O too.", "r²SCAN+rVV10": 8.9, "rev-vdW-DF2": 8.53, "RPBE": 6.79}], "agreement": {"margin": 0.03, "all methods but RPBE": {"on_each_member's_sign": {"agree": 2, "disagree": 0}, "on_each_pair's_order": {"agree": 1, "disagree": 0}}, "all methods": {"on_each_member's_sign": {"agree": 2, "disagree": 0}, "on_each_pair's_order": {"agree": 1, "disagree": 0}}, "rev-vdW-DF2 against r²SCAN+rVV10": {"on_each_member's_sign": {"agree": 2, "disagree": 0}, "on_each_pair's_order": {"agree": 1, "disagree": 0}, "mean_difference": -0.345, "mean_absolute_difference_as_percent_of_the_mean_size": 4.2, "mean_absolute_difference_in_changes_between_members_as_percent_of_their_mean_size": 4.2}, "RPBE against r²SCAN+rVV10": {"on_each_member's_sign": {"agree": 2, "disagree": 0}, "on_each_pair's_order": {"agree": 1, "disagree": 0}, "mean_difference": -2.1, "mean_absolute_difference_as_percent_of_the_mean_size": 25.3, "mean_absolute_difference_in_changes_between_members_as_percent_of_their_mean_size": 0.8}}}, {"quantity": "the energy of the whole removal from this site, in eV", "methods_and_checks": ["A model of a step in thermal atomic layer etching. Materials and reagents are varied systematically, so this pair needn't be a known or workable etch. Each value is the energy of its equation's right side less the left, so a large positive one is a very unfavourable step. What isn't in square brackets is a gas. Each gas is the one written molecule, though some would condense or form dimers, as those of Al and Ga do strongly. Plane-wave PAW DFT, with no zero-point terms. Learned potentials proposed the structures, r²SCAN+rVV10 converged them, and any other method is a single point on those. RPBE has no dispersion term, so can put a state that dispersion binds, as it does a large adsorbed molecule, far too high. This sort of step hasn't been checked against measurements on surfaces."], "members": [{"member": "Mo", "note": "[surface] + 2 CO → [flat surface] + Mo(CO)₂. No carbonyl was checked against measurements, and these methods may all bind CO far too strongly. The hybrids bind two CO to gaseous CoCl₂, NiCl₂ and CuCl 24 to 59% more weakly than r²SCAN+rVV10 does.", "r²SCAN+rVV10": 2.21, "rev-vdW-DF2": 2.36, "RPBE": 1.9}, {"member": "W", "note": "[surface] + 2 CO → [flat surface] + W(CO)₂. No carbonyl was checked against measurements, and these methods may all bind CO far too strongly. The hybrids bind two CO to gaseous CoCl₂, NiCl₂ and CuCl 24 to 59% more weakly than r²SCAN+rVV10 does.", "r²SCAN+rVV10": 3.29, "rev-vdW-DF2": 3.39, "RPBE": 2.94}], "agreement": {"margin": 0.03, "all methods but RPBE": {"on_each_member's_sign": {"agree": 2, "disagree": 0}, "on_each_pair's_order": {"agree": 1, "disagree": 0}}, "all methods": {"on_each_member's_sign": {"agree": 2, "disagree": 0}, "on_each_pair's_order": {"agree": 1, "disagree": 0}}, "rev-vdW-DF2 against r²SCAN+rVV10": {"on_each_member's_sign": {"agree": 2, "disagree": 0}, "on_each_pair's_order": {"agree": 1, "disagree": 0}, "mean_difference": 0.125, "mean_absolute_difference_as_percent_of_the_mean_size": 4.5, "mean_absolute_difference_in_changes_between_members_as_percent_of_their_mean_size": 4.6}, "RPBE against r²SCAN+rVV10": {"on_each_member's_sign": {"agree": 2, "disagree": 0}, "on_each_pair's_order": {"agree": 1, "disagree": 0}, "mean_difference": -0.33, "mean_absolute_difference_as_percent_of_the_mean_size": 12.0, "mean_absolute_difference_in_changes_between_members_as_percent_of_their_mean_size": 3.7}}}, {"quantity": "the energy of the whole removal from the bulk crystal, in eV", "methods_and_checks": ["A model of a step in thermal atomic layer etching. Materials and reagents are varied systematically, so this pair needn't be a known or workable etch. Each value is the energy of its equation's right side less the left, so a large positive one is a very unfavourable step. What isn't in square brackets is a gas. Each gas is the one written molecule, though some would condense or form dimers, as those of Al and Ga do strongly. Plane-wave PAW DFT, with no zero-point terms. Learned potentials proposed the structures, r²SCAN+rVV10 converged them, and any other method is a single point on those. RPBE has no dispersion term, so can put a state that dispersion binds, as it does a large adsorbed molecule, far too high. This sort of step hasn't been checked against measurements on surfaces."], "members": [{"member": "Mo", "note": "[Mo's share of the crystal] + 2 CO → Mo(CO)₂. No carbonyl was checked against measurements, and these methods may all bind CO far too strongly. The hybrids bind two CO to gaseous CoCl₂, NiCl₂ and CuCl 24 to 59% more weakly than r²SCAN+rVV10 does.", "r²SCAN+rVV10": 3.14, "rev-vdW-DF2": 3.24, "RPBE": 2.67}, {"member": "W", "note": "[W's share of the crystal] + 2 CO → W(CO)₂. No carbonyl was checked against measurements, and these methods may all bind CO far too strongly. The hybrids bind two CO to gaseous CoCl₂, NiCl₂ and CuCl 24 to 59% more weakly than r²SCAN+rVV10 does.", "r²SCAN+rVV10": 4.47, "rev-vdW-DF2": 4.38, "RPBE": 3.88}], "agreement": {"margin": 0.03, "all methods but RPBE": {"on_each_member's_sign": {"agree": 2, "disagree": 0}, "on_each_pair's_order": {"agree": 1, "disagree": 0}}, "all methods": {"on_each_member's_sign": {"agree": 2, "disagree": 0}, "on_each_pair's_order": {"agree": 1, "disagree": 0}}, "rev-vdW-DF2 against r²SCAN+rVV10": {"on_each_member's_sign": {"agree": 2, "disagree": 0}, "on_each_pair's_order": {"agree": 1, "disagree": 0}, "mean_difference": 0.005, "mean_absolute_difference_as_percent_of_the_mean_size": 2.5, "mean_absolute_difference_in_changes_between_members_as_percent_of_their_mean_size": 14.3}, "RPBE against r²SCAN+rVV10": {"on_each_member's_sign": {"agree": 2, "disagree": 0}, "on_each_pair's_order": {"agree": 1, "disagree": 0}, "mean_difference": -0.53, "mean_absolute_difference_as_percent_of_the_mean_size": 13.9, "mean_absolute_difference_in_changes_between_members_as_percent_of_their_mean_size": 9.0}}}]}